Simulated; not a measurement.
{"material": "I4/mcm W₅Si₃(101) on P2₁2₁2₁ BaSiO₃(001)", "family": "metals on semiconductors and insulators", "design": {"substrate": "BaSiO3", "film": "W5Si3", "fit": 1}, "method": "One abrupt interface between two stoichiometric slabs in vacuum, at 0 K, with the film strained to the substrate. Indices are on the axes of each space group's standard setting. Each crystal was relaxed beforehand in r²SCAN+rVV10 in VASP. The learned potential PET-MAD ranked its faces and endings, and with D3 chose the arrangement, and but for magnetic metals and some other magnets set the film's thinning and inner displacements and each slab's far face, which DFT holds as they are. r²SCAN+rVV10 in our DFT code (PAW, 480 eV, dipole correction) relaxed up to 6 Å on each side of the interface, and the same atoms of each slab alone, for up to three pairs of endings. The values are those of the pair with the highest work of separation less the cost of its two cuts, which is the potential's less what the bare slabs gain in DFT. Band edges are those of the unstrained bulk crystals in HSE06, plus any spin–orbit shift from r²SCAN in VASP, lined up by the atoms' potentials in each slab's middle, and followed to the interface along any field there.", "check_against_measurements": {"summary": "The barriers were compared with published measurements on 249 pairs, whatever face was measured and with a pair's two barriers related by its measured gap, and were 0.45 eV off for electrons and 0.53 for holes (root mean square), with the largest misses on wide gaps. Their differences between two substrates under one metal beat predicting none, though for electrons only narrowly without the gaps of over 5 eV, but those between two metals on one substrate didn't: they were 0.44 eV off against 0.38, though 70% of those measured at 0.2 eV or more had the right sign. The works were compared with those of 62 pairs, mostly from liquid drops on ceramics or glass and then raised by 28% (the median by which the solid metals' calculated surface energies exceed their liquids' measured surface tensions), and were 0.76 J/m² too high on average, most of all on nitrides, SiC and diamond, and their differences were worse than predicting none (1.04 against 0.54 J/m²). The dipole is unchecked. Where two metals' barriers were calculated to differ by 0.65 eV or more, the measured difference was typically a third of that, so a ranking of metals is the calculation's, and may not hold in real contacts. The 25 electron barriers that were calculated at 0.6 eV or less, with 1.5 eV or more for holes, were 0.5 eV too low on average. About a fifth of the library was added after this comparison: most of its magnets, ordered alloys and semimetals, every crystal of over 24 atoms, and those with Pr, Nd or a noble gas. Eleven electron barriers with those metals, seven of them Cr's, were then 0.77 eV off, or 0.43 without Cr on BN, which was 2.2 eV too low. Three more were stopped unfinished.", "properties": {"electron barrier": {"bar": "missed, with an error in a change of substrate of 0.63 eV, against a bar of 0.40 and 1.31 for predicting no change", "least_change_taken_as_resolved": "0.65 eV"}, "hole barrier": {"bar": "missed, with an error in a change of substrate of 0.80 eV, against a bar of 0.40 and 1.71 for predicting no change", "least_change_taken_as_resolved": "0.8 eV"}}, "failed": {"a barrier's change between two metals on one substrate": "an error of 0.44 eV, against a bar of 0.40 and 0.38 for predicting no change", "work of separation": "an error in a change of 1.04 J/m², against a bar of 0.45 and 0.54 for predicting no change"}}, "known_limit": "Against measurements of liquid metals on crystals with a gap, this method's works of separation did worse than predicting no change. They are those of ideal, clean faces, and can be many times the measured ones, above all on diamond, SiC and nitrides.", "warnings": ["Nothing tests how far the two crystals would react in time, or whether this interface could be grown. Other faces, endings or oxygen contents can give very different values."], "caution": "Some of these results are doubtful; see the notes after them.", "substrate": {"formula": "BaSiO3", "space_group": "P2_12_12_1", "lattice_lengths_A": [4.569, 5.577, 12.419], "face": "(001)", "cells_in_the_ending": 1, "outer_planes_before_relaxing": "O, Ba at 0.3 Å, SiO at 1.0 Å, O at 1.5 Å", "on_the_relaxed_bare_face": "each element's outermost atom lies at a depth of 0.0 Å for O, 0.3 Å for Ba and 1.1 Å for Si", "hse06_gap_eV": 6.46, "r2scan_rvv10_gap_without_spin_orbit_coupling_eV": 5.34, "spin_orbit_coupling_included": true, "bare_ionisation_energy_eV": 6.36, "bare_electron_affinity_eV": -0.1}, "film": {"formula": "W5Si3", "space_group": "I4/mcm", "lattice_lengths_A": [9.595, 9.595, 4.925], "face": "(101)", "cells_in_the_ending": 1, "outer_planes_before_relaxing": "W, W at 0.7 Å, WSi at 1.2 Å, W₂Si at 1.5 Å", "on_the_relaxed_bare_face": "each element's outermost atom lies at a depth of 0.0 Å for Si and 0.2 Å for W", "note": "The lattice lengths are the unstrained crystal's, and the bare levels the strained film's.", "bare_work_function_eV": 4.65}, "fit": "1 cell of W₅Si₃(101) on 2 of BaSiO₃(001), with [11-1] along [110], in 51.0 Å² and 108 atoms; the film is strained by +3.4% and −4.8% in the plane and +0.7% along its normal", "values": {"electron_barrier_eV": 1.58, "hole_barrier_eV": 4.88, "work_of_separation_J_per_m2": 1.48, "shortest_distance_across_A": 2.11, "interface_dipole_eV": 3.16}, "standard_errors": {}, "definitions": {"electron_barrier_eV": "The substrate's conduction edge less the Fermi level.", "hole_barrier_eV": "The Fermi level less the substrate's valence edge.", "work_of_separation_J_per_m2": "The energy to part the interface into two relaxed slabs, with the film still strained.", "shortest_distance_across_A": "The shortest distance between an atom of the substrate and one of the film.", "interface_dipole_eV": "How far joining raises the film's levels against the substrate's, from where a common vacuum level puts them."}, "search": ["the learned potential PET-MAD, with D3's dispersion, relaxed 96 placings of 3 pairs of endings, and has a work of separation of 1.67 J/m² for this one", "BaSiO₃ ends, before relaxing and in one cell of its face, in O, Ba at 0.3 Å, SiO at 1.0 Å, O at 1.5 Å", "W₅Si₃ ends, before relaxing and in one cell of its face, in W, W at 0.7 Å, WSi at 1.2 Å, W₂Si at 1.5 Å"], "other_endings": ["in the same DFT with W₅Si₃ ending in WSi, W₂Si at 0.4 Å, Si at 0.7 Å, W at 1.1 Å, which ranks 0.16 J/m² behind: electron barrier 1.47 eV, hole barrier 4.99 eV, dipole +3.22 eV and work of separation 1.42 J/m², with a bare work function of 4.60 eV for W₅Si₃ and W–O nearest across (its joined cell's furthest atom, of Si, moved 0.75 Å)", "in the same DFT with W₅Si₃ ending in W, WSi at 0.5 Å, W₂Si at 0.8 Å, Si at 1.1 Å, which ranks 0.17 J/m² behind: electron barrier 1.80 eV, hole barrier 4.66 eV, dipole +3.10 eV and work of separation 1.08 J/m², with a bare work function of 4.81 eV for W₅Si₃ and Si–O nearest across (its joined cell's furthest atom, of Si, moved 0.57 Å)"], "bonding": "shortest distance across 2.11 Å (W–O, the film's atom first); contacts within 1.17 times their covalent radii and 0.7 Å of both atoms' shortest: W–O 5.9 per nm² at 2.11–2.31 Å, W–Si 2.0 per nm² at 2.80 Å, Si–Ba 5.9 per nm² at 3.37–3.63 Å, W–Ba 5.9 per nm² at 3.42–3.87 Å", "structure": {"cell_A": [[4.569, 5.577, 0.0], [-4.569, 5.577, 0.0], [0.0, 0.0, 44.8]], "symbols": "O Ba O Si O O Si O Ba O O Ba O Si O O Si O Ba O O Ba O Si O O Si O Ba O O Ba O Si O O Si O Ba O O Ba O Si O O Si O Ba O O Ba O Si O O Si O Ba O Si W W Si W Si W W Si W W Si W Si W W Si W W Si W Si W W Si W W Si W Si W W Si W W Si W Si W W Si W W Si W Si W W", "substrate_atoms": 60, "positions_from_the_learned_potential_A": [[-1.1, 7.85, 7.04], [1.26, 3.79, 7.34], [3.47, 5.15, 7.83], [-0.8, 6.7, 8.1], [0.84, 1.17, 8.48], [-1.44, 7.09, 9.61], [-3.07, 7.23, 9.93], [1.21, 3.23, 10.12], [3.54, 4.53, 10.78], [-3.41, 6.24, 11.13], [-1.16, 9.01, 13.17], [1.05, 1.76, 13.49], [-1.17, 6.02, 14.08], [3.1, 4.47, 14.34], [1.48, 4.36, 14.71], [-0.81, 9.58, 15.8], [0.81, 3.89, 16.17], [1.11, 2.34, 16.43], [-1.23, 6.61, 17.02], [1.13, 4.94, 17.34], [-1.22, 7.62, 19.49], [1.23, 3.71, 19.64], [3.43, 5.04, 20.36], [-0.83, 6.63, 20.68], [-3.73, 6.53, 21.07], [-1.49, 7.0, 22.18], [-3.11, 7.17, 22.48], [1.16, 3.15, 22.56], [3.47, 4.3, 23.32], [-3.53, 6.2, 23.72], [-1.1, 2.27, 7.04], [1.26, 9.37, 7.34], [-1.1, 5.15, 7.83], [-0.8, 1.13, 8.1], [0.84, 6.75, 8.48], [3.13, 7.09, 9.61], [1.5, 7.23, 9.93], [1.21, 8.8, 10.12], [-1.02, 4.53, 10.78], [1.16, 6.24, 11.13], [-1.16, 3.43, 13.17], [1.05, 7.33, 13.49], [3.4, 6.02, 14.08], [-1.47, 4.47, 14.34], [-3.09, 4.36, 14.71], [-0.81, 4.01, 15.8], [0.81, 9.47, 16.17], [1.11, 7.92, 16.43], [3.34, 6.61, 17.02], [-3.44, 4.94, 17.34], [-1.0, 2.05, 19.44], [1.3, 9.4, 19.62], [-1.01, 5.06, 20.44], [-0.76, 0.99, 20.6], [0.78, 6.99, 21.01], [3.13, 7.16, 22.01], [1.56, 7.18, 22.43], [1.27, 8.54, 23.23], [-0.96, 4.42, 23.38], [1.26, 6.03, 23.51], [-2.58, 4.12, 37.76], [-0.4, 10.22, 37.35], [-0.93, 2.25, 37.42], [-1.11, 7.75, 37.58], [-0.42, 5.15, 37.06], [1.98, 5.79, 37.31], [-3.08, 6.4, 36.63], [1.03, 7.87, 36.11], [0.51, 3.02, 35.56], [2.86, 3.58, 35.35], [3.47, 6.61, 35.28], [-1.02, 6.67, 35.24], [-1.73, 4.06, 35.07], [0.5, 10.12, 34.88], [1.0, 5.34, 34.52], [-3.1, 6.7, 33.83], [1.97, 7.47, 33.42], [-0.38, 7.99, 33.18], [3.53, 5.44, 33.06], [-1.04, 5.45, 33.05], [-0.38, 2.9, 32.96], [1.98, 3.4, 32.69], [-3.09, 4.14, 32.31], [1.0, 5.56, 31.61], [0.5, 0.72, 31.23], [-1.71, 6.81, 30.97], [-1.05, 9.85, 30.86], [-1.04, 4.27, 30.86], [2.86, 7.31, 30.76], [0.5, 7.81, 30.49], [1.02, 2.99, 30.11], [-3.1, 4.38, 29.42], [1.98, 5.14, 29.07], [-0.37, 5.65, 28.83], [-1.0, 8.68, 28.58], [-1.04, 3.09, 28.68], [-0.39, 0.59, 28.58], [-2.58, 6.64, 28.37], [1.46, 7.43, 27.94], [1.01, 3.12, 27.22], [0.4, 9.43, 26.49], [-1.84, 4.49, 26.75], [-1.09, 7.34, 26.36], [-1.03, 2.04, 26.25], [2.9, 5.15, 26.59], [0.45, 5.37, 26.33], [-3.5, 6.28, 25.77], [1.32, 7.39, 25.19]], "relaxed_positions_A": [[-1.1, 7.85, 7.04], [1.26, 3.79, 7.34], [3.47, 5.15, 7.83], [-0.8, 6.7, 8.1], [0.84, 1.17, 8.48], [-1.44, 7.09, 9.61], [-3.07, 7.23, 9.93], [1.21, 3.23, 10.12], [3.54, 4.53, 10.78], [-3.41, 6.24, 11.13], [-1.16, 9.01, 13.17], [1.05, 1.76, 13.49], [-1.17, 6.02, 14.08], [3.1, 4.47, 14.34], [1.48, 4.36, 14.71], [-0.81, 9.58, 15.8], [0.81, 3.89, 16.17], [1.11, 2.34, 16.43], [-1.23, 6.61, 17.02], [1.13, 4.94, 17.34], [-1.19, 7.67, 19.43], [1.23, 3.76, 19.71], [3.46, 5.09, 20.16], [-0.84, 6.64, 20.6], [-3.72, 6.56, 20.99], [-1.48, 7.0, 22.1], [-3.11, 7.17, 22.43], [1.16, 3.15, 22.48], [3.47, 4.3, 23.33], [-3.53, 6.19, 23.65], [-1.1, 2.27, 7.04], [1.26, 9.37, 7.34], [-1.1, 5.15, 7.83], [-0.8, 1.13, 8.1], [0.84, 6.75, 8.48], [3.13, 7.09, 9.61], [1.5, 7.23, 9.93], [1.21, 8.8, 10.12], [-1.02, 4.53, 10.78], [1.16, 6.24, 11.13], [-1.16, 3.43, 13.17], [1.05, 7.33, 13.49], [3.4, 6.02, 14.08], [-1.47, 4.47, 14.34], [-3.09, 4.36, 14.71], [-0.81, 4.01, 15.8], [0.81, 9.47, 16.17], [1.11, 7.92, 16.43], [3.34, 6.61, 17.02], [-3.44, 4.94, 17.34], [-0.98, 2.12, 19.36], [1.28, 9.42, 19.68], [-1.05, 5.09, 20.3], [-0.74, 1.02, 20.51], [0.79, 6.92, 20.92], [3.13, 7.12, 21.92], [1.56, 7.15, 22.34], [1.26, 8.55, 23.09], [-0.96, 4.44, 23.42], [1.27, 6.03, 23.45], [-2.56, 4.16, 37.76], [-0.39, 10.25, 37.35], [-0.92, 2.29, 37.43], [-1.1, 7.78, 37.59], [-0.4, 5.19, 37.07], [1.99, 5.83, 37.31], [-3.07, 6.44, 36.64], [1.05, 7.91, 36.12], [0.52, 3.06, 35.57], [2.88, 3.61, 35.36], [3.48, 6.65, 35.29], [-1.01, 6.71, 35.25], [-1.71, 4.1, 35.08], [0.51, 10.16, 34.89], [1.01, 5.37, 34.53], [-3.09, 6.73, 33.84], [1.99, 7.51, 33.43], [-0.36, 8.03, 33.18], [3.54, 5.48, 33.07], [-1.03, 5.49, 33.05], [-0.36, 2.93, 32.97], [2.0, 3.44, 32.7], [-3.07, 4.18, 32.32], [1.02, 5.59, 31.62], [0.52, 0.76, 31.23], [-1.69, 6.84, 30.98], [-1.03, 9.88, 30.86], [-1.02, 4.3, 30.86], [2.87, 7.35, 30.75], [0.51, 7.84, 30.48], [1.03, 3.05, 30.16], [-3.08, 4.43, 29.47], [2.0, 5.19, 29.07], [-0.35, 5.7, 28.82], [-1.0, 8.71, 28.55], [-1.02, 3.14, 28.64], [-0.38, 0.63, 28.54], [-2.56, 6.64, 28.3], [1.43, 7.53, 27.92], [1.01, 3.15, 27.22], [0.37, 9.44, 26.35], [-1.9, 4.54, 26.74], [-1.12, 7.37, 26.29], [-1.06, 2.09, 26.19], [2.9, 5.18, 26.59], [0.44, 5.42, 26.32], [-3.52, 6.32, 25.75], [1.29, 7.43, 25.11]], "largest_force_eV_per_A": 0.073}, "notes_on_the_results": {"warnings": ["Alone, the slab of W₅Si₃ has rearranged, moving an atom of Si by 1.6 Å. Its bare levels are that slab's, and the work is measured against it."]}, "run_times": ["structure search with the learned potential PET-MAD and D3 (108 atoms): 404 s on 16 vCPUs (AMD EPYC).", "r²SCAN+rVV10 potentials and edges of a bulk crystal in our DFT code (20 atoms): 14 s on 16 vCPUs (AMD EPYC).", "HSE06 band edges of a bulk crystal in our DFT code (20 atoms): 12 s on 16 vCPUs (AMD EPYC).", "r²SCAN+rVV10 relaxation of a slab in our DFT code, 2 runs (108 atoms): 376 to 413 s each on 16 vCPUs (AMD EPYC).", "r²SCAN+rVV10 single point of a slab in our DFT code, 7 runs (48 to 108 atoms): 45 to 296 s each on 16 vCPUs (AMD EPYC, Intel Xeon).", "r²SCAN+rVV10 relaxation of a slab in our DFT code, 5 runs (48 to 108 atoms): 36 to 211 s each on 16 vCPUs (AMD EPYC, Intel Xeon)."]}